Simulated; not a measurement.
{"reaction": "Cu(P(CH3)3)(acac) + HCOOH → Cu(P(CH3)3)(HCOO) + Hacac", "what": "Protolysis in the gas: the HCOO of HCOOH takes the place of acac on Cu, and that leaves with its H.", "abbreviations": {"Hacac": "acetylacetone (enol), C5H8O2", "acac": "acetylacetonate, C5H7O2", "HCOO": "formate"}, "about": "One reaction of two uncharged molecules in the gas. The first is a precursor for atomic layer or chemical vapour deposition, a fragment of one or the product of its earlier exchanges, and the other a co-reactant, etchant, by-product or radical that it may meet. Such reactions run where doses overlap, and are only analogues of those on a surface. The reaction was listed by rule, so the same pair may react faster in another way, and its molecules may never have been made. Each is taken as a monomer, though some, such as BH3 and many of Al's, dimerise. Formulas show which atoms are joined, and no multiple bonds.", "method": {"program": "PySCF 2.15.1, in Gaussian basis sets with density fitting. Elements beyond Kr have scalar-relativistic core potentials, and lighter ones no relativity.", "search": "The learned potential OrbMol-v2 searched each molecule's shapes, conformers and spins. It sought the path from random guesses with the bonds half made, and by drawing the free molecules together, and followed each saddle down on both sides. Isomers of one complex are taken to interconvert freely.", "structures": "The lowest few forms of each molecule and the lowest path's saddles were relaxed in ωB97X-D3(BJ), in def2-TZVP with def2-SVP on C and H. So were that path's intermediates, and the reactants' complex and the deepest one where the potential binds them by over 34 kJ/mol, in one whole spin. That functional also gave the harmonic vibrations (by finite differences), the dipoles, the Mayer bond orders and the Hirshfeld charges, whose free atoms are spherical, spin-restricted Hartree–Fock ones.", "energies": "Single points on those structures in def2-TZVPD, with no counterpoise correction. ωB97M-V is the main method, and each molecule has the spin that is lowest in it. Open shells are unrestricted, and so is a singlet saddle, pair's complex or molecule with a partly filled d shell, where ωB97X-D3(BJ) finds that lower. Those states were tested for stability only in that functional, from which the others start. The d⁰ molecules of Cr, Ru and Os were tested too, unless a doubt says otherwise, but are taken as open shells only where all four functionals prefer that by 8 kJ/mol or more, since exact exchange favours it. Other singlet molecules are restricted and untested. r²SCAN has no exact exchange, and usually puts barriers too low. Spin–orbit coupling is left out, but for the levels of free O, OH and halogen atoms, which are from separate first-order PBE0 runs in our DFT code.", "thermal_terms": "Ideal gases at 1 bar, of rigid rotors with unscaled harmonic vibrations, each in one conformer. The entropy of modes under about 100 cm⁻¹ is damped by Grimme's formula. All the methods share these terms.", "rates": "Transition-state theory from the free reactants over each saddle, with Eckart's tunnelling. That is in series with their meeting, as hard spheres 5 Å across, and with the products' parting, by detailed balance with such a meeting (or for a single product, with its falling apart at kT/h). They're forward rates, in the limit of high pressure, with any complex in a steady state. An error of 10 kJ/mol changes one eightfold at 300 °C. The shared entropies' error can be tenfold too, and isn't in the spread."}, "known_errors": ["Against measurements on small molecules, ωB97M-V missed three of our five marks. Its reaction enthalpies are off by 7 kJ/mol on average (8%) in 27 cases with no transition metal, which passed, and by 20 (24%) in 14 with one, which missed. Its 16 rates of abstraction are off threefold on average, which passed. Its 12 other rates are off twentyfold, and their changes between like cases by 106%, which missed. The worst are its only two of transition metals: Ti(NMe2)4 with NH3 is ten million times too slow, for no known reason, and Fe(CO)4 with H2, which changes spin, 20,000 times too fast. Its 20 activation energies are off by 7 kJ/mol (42%), which missed. In that order CCSD(T), which lacks that Ti case, is off by 6%, 16%, elevenfold, eightfold and 21%. Four more cases have no calculated rate. Nearly all the rates are of silanes and germanes, and none is of Mo, W, Ru, Rh or Ir, nor of an exchange between centres, a silylation, an addition to an oxo or a transfer of O.", "In 47 random cases with a rate, most of them small, a separate search from other random starts gave one over ten times higher in 1 (2%), by 300,000 times, and over ten times lower in 2.", "DFT refines only the potential's lowest saddle for a stage, unless that fails. "], "molecules": {"Cu(P(CH3)3)(acac)": {"spin": "singlet", "reacting_bonds": ["Cu–O 1.99 Å, order 0.41; summed over that group's 2 donor atoms, 0.83"], "charges_e": ["Cu +0.29"], "dipole_D": 3.92, "symmetry_number": 1}, "HCOOH": {"spin": "singlet", "reacting_bonds": ["H–O 0.97 Å, order 0.95"], "dipole_D": 1.52, "symmetry_number": 1}, "Cu(P(CH3)3)(HCOO)": {"spin": "singlet", "reacting_bonds": ["Cu–O 1.97 Å, order 0.55; summed over that group's 2 donor atoms, 0.78"], "charges_e": ["Cu +0.29"], "dipole_D": 7.27, "symmetry_number": 1}, "Hacac": {"spin": "singlet", "reacting_bonds": ["H–O 1.01 Å, order 0.86"], "dipole_D": 3.23, "symmetry_number": 1}}, "reaction_enthalpy_at_298_K_kJ_mol": {"ωB97M-V": 7.1, "PW6B95-D3(BJ)": 5.6, "PBE0-D3(BJ)": 5.7, "r²SCAN-D4": 11.8, "range": "6.2 kJ/mol, of values near zero", "signs": "agree"}, "of_which_zero_point_kJ_mol": 0.5, "reaction_entropy_at_298_K_J_mol_K": 21.4, "ωB97M-V_reaction_free_energy_at_1_bar_kJ_mol": {"100 °C": -1.0, "200 °C": -3.2, "300 °C": -5.4, "400 °C": -7.6}, "paths": [{"whole_spin": "singlet", "tries": 80, "path": "The lowest found. A lower one may exist.", "stages": [{"no_barrier": "On the potential the free products can fall together into the reactants' complex with no barrier. ωB97X-D3(BJ) single points at 20 places on that approach, from +4 to -78 kJ/mol over those molecules in their lowest spins, show none over 4 kJ/mol, though one between two of them wouldn't show, and that functional and basis tend to bind more than ωB97M-V does."}], "lowest_complexes_found": [{"what": "the reactants' complex", "enthalpy_over_the_free_reactants_at_298_K_kJ_mol": {"ωB97M-V": -64.7, "PW6B95-D3(BJ)": -62.8, "PBE0-D3(BJ)": -67.4, "r²SCAN-D4": -64.4, "range": "4.6 kJ/mol, 7% of their mean size", "signs": "agree"}, "entropy_at_298_K_J_mol_K": -172.1, "parting": ["Cu–O 2.01 Å, order 0.40; summed over that group's 2 donor atoms, 0.70", "H–O 1.02 Å, order 0.88"], "forming": ["Cu–O 3.58 Å, order 0.00", "H–O 1.57 Å, order 0.14"], "charge_on_the_first_reactants_atoms_e": 0.1}]}], "rates": {"no_saddle": "The methods enter only by the reaction's free energy, so their agreement says nothing of the rate's error.", "°C": [100, 200, 300, 400], "log10_rate_constant_cm3_per_molecule_and_s": {"ωB97M-V": [-9.7, -9.6, -9.5, -9.4], "PW6B95-D3(BJ)": [-9.7, -9.5, -9.5, -9.4], "PBE0-D3(BJ)": [-9.7, -9.5, -9.5, -9.4], "r²SCAN-D4": [-10.2, -9.9, -9.7, -9.6], "range": [0.5, 0.4, 0.2, 0.2]}, "ωB97M-V_log10_chance_per_collision": [-0.3, -0.2, -0.2, -0.1], "ωB97M-V_limited_at_300_°C_by": "the reactants' meeting, so this is only a ceiling, and the need to line up can make the real rate far lower"}, "run_times": ["search over shapes, conformers and spins, with the learned potential OrbMol-v2 (28 atoms): 76 s on 16 vCPUs (AMD EPYC).", "ωB97X-D3(BJ) relaxations and vibrations, and single points in four functionals, in PySCF (28 atoms): 3,054 s on 16 vCPUs (AMD EPYC).", "search over shapes, conformers and spins, with the learned potential OrbMol-v2, 3 runs (5 to 18 atoms): 21 to 78 s each on 4 vCPUs (AMD EPYC).", "ωB97X-D3(BJ) relaxations and vibrations, and single points in four functionals, in PySCF (5 atoms): 63 s on 4 vCPUs (AMD EPYC).", "ωB97X-D3(BJ) relaxations and vibrations, and single points in four functionals, in PySCF, 2 runs (15 to 18 atoms): 399 to 1,341 s each on 8 vCPUs (AMD EPYC).", "search for a reaction's path, with the learned potential OrbMol-v2 (33 atoms): 1,954 s on 16 vCPUs (AMD EPYC).", "ωB97X-D3(BJ) single points along a path, in PySCF (33 atoms): 1,123 s on 16 vCPUs (AMD EPYC).", "ωB97X-D3(BJ) relaxation of a complex, its vibrations, and single points in four functionals, in PySCF (33 atoms): 10,371 s on 16 vCPUs (Intel Xeon)."]}